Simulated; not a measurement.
{"title": "Diffusion of Li through HfC, as an interstitial", "series": ["Guests in HfC, between the sites", "Li in conducting carbides, between the sites"], "method": "Plane-wave PAW DFT in our DFT code, in a neutral periodic cell of the ideal crystal, of fixed size, at 0 K, with no zero-point energy or spin–orbit coupling. The learned potential PET-OMat-S 1.0 proposed starting structures, and gives none of the values. r²SCAN relaxed them with quicker settings: a 2×2×2 k-mesh, a smearing of 0.2 eV, coarser grids, larger cores for a host's late metals, and plane waves that fade out around 390 eV. r²SCAN's energies are single points at those structures, on a 5×5×5 mesh (interpolated from a coarser one) with that cutoff at 390 eV and a search for lower electronic and magnetic states, and are extrapolated from a smearing of 0.1 eV to none. PBEsol, RPBE and optB86b-vdW gave single points on the coarse mesh, with spin only where r²SCAN has moments and with those structures stretched to each one's own lattice, and take r²SCAN's correction for the mesh.", "search": "The potential found 6 forms and tried 13 paths between them. r²SCAN then made 8 relaxations, screened the saddles that could matter by single points, and made 1 climbing-image elastic band, from bent starts. No saddle's vibrations were calculated. The search lets the guest push out a host atom that stays near, but adds no other defect to the ideal crystal. This is diffusion through the perfect lattice, while in a real film grain boundaries are often much faster.", "definitions": "The migration barrier is the highest saddle of the lowest path found on which the guest can travel without end, over the defect's lowest form. The highest saddle over the guest's own element is the solution energy plus the barrier. The guest comes from body-centred cubic Li. The host's formation energy takes its carbon from diamond. A relaxation volume is by how much the defect would swell a free crystal, and directions are on the conventional cell's three axes.", "known_errors": "Interstitials' barriers in compounds haven't been checked against measurements. In tests, a final mesh 1.6 times as dense moved 9 barriers by 0.01 eV on average (0.4% of their size, and 0.03 eV at most), and 21 vacancies' formation energies by 0.03 eV on average (1.4% of their size, and 0.13 eV at most). Cells of twice the size moved 14 barriers by 0.09 eV on average (3.0% of their size, and 0.39 eV at most), and 12 vacancies' formation energies by 0.07 eV on average (2.3% of their size, and 0.29 eV at most). VASP in our DFT code's place moved 7 barriers by 0.01 eV on average (0.3% of their size, and 0.02 eV at most), and 4 vacancies' formation energies by 0.01 eV on average (0.3% of their size, and 0.02 eV at most). The search can miss a lower path or form. Of 53 routes that a test searched again, twice as hard and with other potentials, 4 ended with a saddle or a resting form over 0.1 eV lower, and 2 with one that much higher, by up to 23% of the barrier. ", "host": {"name": "HfC", "structure": "rock salt", "space_group": "Fm-3m (225)", "r²SCAN lattice constants, Å": [4.641, 4.641, 4.641], "r²SCAN bulk modulus, GPa": 245, "supercell": "128 sites, at least 13.13 Å from their images", "formation energy, eV per atom": {"r²SCAN": -1.14, "PBEsol": -1.0, "RPBE": -0.97, "optB86b-vdW": -1.05}, "r²SCAN mean Bader charges, e": {"Hf": 2.07, "C": -2.07}, "r²SCAN chemical potentials, in eV from the pure elements'": {"Hf-rich (where C vacancies cost nothing)": {"Hf": -0.84, "C": -1.44}, "C-rich": {"Hf": -2.28, "C": 0.0}}}, "values": {"migration barrier, eV": {"r²SCAN": 1.6, "PBEsol": 1.61, "RPBE": 1.5, "optB86b-vdW": 1.58}, "solution energy, eV": {"r²SCAN": 3.57, "PBEsol": 3.64, "RPBE": 3.64, "optB86b-vdW": 3.6}, "highest saddle over the guest's own element, eV": {"r²SCAN": 5.17, "PBEsol": 5.24, "RPBE": 5.14, "optB86b-vdW": 5.18}, "directions": "That barrier is for travel in all three dimensions.", "agreement": "r²SCAN, PBEsol, RPBE and optB86b-vdW put the migration barrier from 1.50 to 1.61 eV, a spread of 7% of r²SCAN's value."}, "rates": {"about": "Each is log₁₀ of a rate in s⁻¹, as ν exp(−E/kT) with that functional's energy. ν is 14 THz, the frequency in a sine-shaped well of the limiting hop's r²SCAN height, length and mass. That leaves out the entropy and the number of equivalent hops, which can add two or more decades, and an error of 0.1 eV is 0.75 decades at 400 °C.", "one interstitial's passages over the highest saddle": {"100 °C": {"r²SCAN": -8.5, "PBEsol": -8.5, "RPBE": -7.2, "optB86b-vdW": -8.2}, "400 °C": {"r²SCAN": 1.2, "PBEsol": 1.1, "RPBE": 1.9, "optB86b-vdW": 1.3}, "800 °C": {"r²SCAN": 5.6, "PBEsol": 5.6, "RPBE": 6.1, "optB86b-vdW": 5.7}}}, "the lowest form, in r²SCAN": {"form": "The guest lies off the sites, 2.01 Å from the nearest.", "guest's nearest atoms' distances, Å": {"C": [1.99, 1.99, 1.99, 2.0], "Hf": [2.19, 2.19, 2.19, 2.19]}, "guest's Bader charge, e": 0.77, "guest's Bader volume, Å³": 2.1, "guest's moment, μB": 0.0, "relaxation volume, Å³": 8.0, "atoms around the guest (x y z from it, Å)": "C -1.15 1.15 1.15; C 1.15 1.15 -1.15; C 1.15 -1.15 1.15; C -1.15 -1.15 -1.15; Hf -1.26 1.26 -1.26; Hf -1.26 -1.26 1.26; Hf 1.26 1.26 1.26; Hf 1.26 -1.26 -1.26"}, "the highest saddle, in r²SCAN": {"on a hop in which": "the guest moves 2.32 Å", "guest's nearest atoms' distances, Å": {"C": [1.79, 1.79], "Hf": [2.02, 2.02]}, "guest's Bader charge, e": 0.78, "guest's Bader volume, Å³": 2.2, "guest's moment, μB": 0.0, "relaxation volume, Å³": 10.7, "atoms around the guest (x y z from it, Å)": "C -1.26 1.27 0.00; C 1.27 -1.27 0.00; Hf -1.42 -1.43 0.00; Hf 1.43 1.43 0.00; Hf -1.16 1.16 -2.27; Hf -1.16 1.16 2.27; Hf 1.17 -1.16 -2.27; Hf 1.17 -1.16 2.27; C -1.17 -1.18 -2.27; C -1.17 -1.18 2.27; C 1.18 1.18 2.27; C 1.18 1.18 -2.27"}, "path": {"about": "Energies here are r²SCAN's with the quicker settings, over form A, which is the lowest with the final ones. These hops can be repeated without end, and each round advances the guest by 2.32 Å along [1 0 0] on average.", "forms": {"A": {"energy, eV": 0.0, "form": "The guest lies off the sites, 2.01 Å from the nearest."}}, "hops": [{"from": "A", "to": "A", "in which": "the guest moves 2.32 Å", "top, eV": 1.59}]}, "run_times": ["r²SCAN relaxation of the perfect supercell, in our DFT code (128 atoms): 133 s on 16 vCPUs (AMD EPYC).", "r²SCAN single points at the full cutoff, on the fine mesh with a search for lower electronic states, and on the coarse mesh, in our DFT code (128 atoms): 695 s on 32 vCPUs (AMD EPYC).", "single points in PBEsol, RPBE, optB86b-vdW, in our DFT code (128 atoms): 339 s on 8 vCPUs (AMD EPYC).", "relaxations of a reference crystal or molecule in each functional, in our DFT code, 8 runs (2 to 8 atoms): 4 to 20 s each on 8 vCPUs (AMD EPYC).", "a search for forms and paths with the learned potential PET-OMat-S 1.0, which only proposes structures (129 atoms): 194 s on 8 vCPUs (Intel Xeon).", "a stretch of the search for the lowest path, which is many r²SCAN relaxations and elastic bands, in our DFT code (129 atoms): 52 s on one H100.", "r²SCAN single points at the full cutoff, on the fine mesh with a search for lower electronic states, and on the coarse mesh, in our DFT code, 2 runs (129 atoms): 36 to 38 s each on one H100.", "single points in PBEsol, RPBE, optB86b-vdW, in our DFT code (129 atoms): 18 s on one H100."]}